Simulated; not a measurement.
{"formula": "Fr2Rb3AtO6", "space_group": "C2/m", "property": "orbital make-up of the electronic states", "method": {"name": "r²SCAN, with Löwdin's projections of the states", "program": "our DFT code", "known_error": "In our tests on 61 crystals, our DFT code and VASP agreed within 0.05 eV on a centre and 1 point on a share nine times in ten, but another choice of orbitals often changes a share by 10 to 60% of itself, and typically moves a centre by 0.1 eV, or by 0.3 for an early metal's d and 0.7 for a metal's p."}, "notes": ["Our DFT code projects the states on free atoms' orbitals, made orthogonal by Löwdin's method, and our own script averages over energy, so counts and shares are approximate.", "A shell's centre is the mean energy of the middle 80% of its filled states, over all its element's atoms, and its marks are the means around their 10% and 90% points. Its count includes its share of the bonds, so a formally empty shell has one too.", "What a shell has below the lowest energy that is counted, as in the 2s bands of N, O and F, is left out, so its count can be short.", "Energies are from the valence-band top, and states are counted down to −12 eV, or −17 for Rb 4p. A shell may have gaps between its marks, so its centre is a mean and needn't be a level. Weight in a distant band can pull a mark far out, and the centre too.", "The shares of the highest filled and the lowest empty state are means over any states that are degenerate with them. Those within 0.3 eV can differ, since a flatter band nearby can outweigh that state.", "These states are calculated without spin–orbit coupling, which would split At 6p and Rb 4p.", "The remaining notes are on the crystal's structure and ground state.", "Nearly all the compounds of At and Fr from which the hull is built are copies of like elements' compounds, so a missing competing phase is likelier than usual.", "Spin–orbit coupling, left out unless a result names it, is strong in At. In our r²SCAN tests it raised four astatides' formation energies by 0.2 eV per At atom, lowered KAtF₄'s by as much, and narrowed the astatides' gaps by up to 0.9 eV.", "The gap in r²SCAN is typically 20 to 30% too narrow, by our tests."], "caution": "Some of these results are doubtful; see the notes after them.", "structure": {"cell": {"a": 6.938, "b": 11.907, "c": 6.97, "beta": 112.59}, "sites": [["Fr", "4g", 0, 0.3229, 0], ["Rb", "2a", 0, 0, 0], ["Rb", "4h", 0, 0.1653, 0.5], ["At", "2d", 0, 0.5, 0.5], ["O", "4i", 0.3307, 0, 0.681], ["O", "8j", 0.1895, 0.3799, 0.6829]], "relaxed_in": "r²SCAN", "starting_structure": "a guess, made by putting other elements into another crystal's structure, with its cell estimated from like compounds, by learned potentials and a fit to DFT's volumes"}, "values": {"filled_shells": {"Rb 4p": {"electrons_per_atom": 6.0, "centre_eV": -9.84, "lower_mark_eV": -10.5, "upper_mark_eV": -9.4}, "At 6p": {"electrons_per_atom": 1.6, "centre_eV": -4.58, "lower_mark_eV": -4.8, "upper_mark_eV": -4.5}, "O 2p": {"electrons_per_atom": 5.1, "centre_eV": -1.22, "lower_mark_eV": -4.3, "upper_mark_eV": -0.1}}, "shares_within_0.3_eV_of_the_valence_band_top_percent": {"O 2p": 97, "the rest": 3}, "shares_within_0.3_eV_of_the_conduction_band_bottom_percent": {"O 2p": 56, "the rest": 44}, "shares_of_the_highest_filled_state_percent": {"O 2p": 97, "the rest": 3}, "shares_of_the_lowest_empty_state_percent": {"O 2p": 49, "the rest": 51}}, "ground_state": {"method": "r²SCAN", "program": "our DFT code", "energy_above_hull_meV_per_atom": 0, "magnetic_order": "none"}, "notes_on_the_results": {"notes": ["The highest energy at which Rb 4p holds most of the states is −9.35 eV, and the next band begins 1.65 eV above that.", "The rest of the states lies in shells that aren't named, such as most elements' outer s, or in no orbital, as between the atoms. At the conduction-band bottom it is so large that the named shells are a poor description. Most metals' empty p shells aren't projected on, so their neighbours' counts and shares take in part of that weight."]}, "run_times": {"this_property": ["Our DFT code, r²SCAN single point with density of states (12 atoms, 100 k-points, 900-point k-mesh for the density of states): 63 s on 16 vCPUs (Intel Xeon)."]}}